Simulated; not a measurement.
{"formula": "La3Rh8Au", "space_group": "R-3m", "property": "orbital make-up of the electronic states", "method": {"name": "r²SCAN, with Löwdin's projections of the states", "program": "our DFT code", "known_error": "In our tests on 61 crystals, our DFT code and VASP agreed within 0.05 eV on a centre and 1 point on a share nine times in ten, but another choice of orbitals often changes a share by 10 to 60% of itself, and typically moves a centre by 0.1 eV, or by 0.3 for an early metal's d and 0.7 for a metal's p."}, "notes": ["Our DFT code projects the states on free atoms' orbitals, made orthogonal by Löwdin's method, and our own script averages over energy, so counts and shares are approximate.", "A shell's centre is the mean energy of the middle 80% of its filled states, over all its element's atoms, and its marks are the means around their 10% and 90% points. Its count includes its share of the bonds, so a formally empty shell has one too.", "Energies are from the Fermi level, and states are counted down to −12 eV, or −17 for La 5d. A shell may have gaps between its marks, so its centre is a mean and needn't be a level. Weight in a distant band can pull a mark far out, and the centre too.", "Densities of states are of both spins, and are converged to about 5%, except beside narrow peaks and in dips. Those at the Fermi level are averaged over about 0.1 eV, so beside a steep edge they take in its tail.", "The rest of the states lies in shells that aren't named, such as most elements' outer s, or in no orbital, as between the atoms. Most metals' empty p shells aren't projected on, so their neighbours' counts and shares take in part of that weight.", "The d shell of La is wide enough to take in part of the neighbours' states, so its weight in the filled states and at the Fermi level can be too high.", "The f shell of La is empty in the free atom, so its count is mixed in from other states, and its weight in the filled states and at the Fermi level depends much on the projection.", "These states are calculated without spin–orbit coupling, which would split Au 5d."], "values": {"filled_shells": {"La 5d": {"electrons_per_atom": 2.2, "centre_eV": -2.55, "lower_mark_eV": -5.1, "upper_mark_eV": -0.6}, "La 4f": {"electrons_per_atom": 0.2, "centre_eV": -1.79, "lower_mark_eV": -4.2, "upper_mark_eV": -0.4}, "Rh 4d": {"electrons_per_atom": 8.2, "centre_eV": -2.39, "lower_mark_eV": -4.4, "upper_mark_eV": -0.6}, "Au 5d": {"electrons_per_atom": 9.5, "centre_eV": -5.07, "lower_mark_eV": -5.7, "upper_mark_eV": -2.9}}, "states_at_the_fermi_level_per_eV_per_atom": 0.69, "mean_states_per_eV_per_atom_in_ranges_from_the_fermi_level": {"−1.5 to 0 eV": 1.44, "−0.3 to 0 eV": 0.97, "0 to 0.3 eV": 0.59, "0 to 1.5 eV": 0.65}, "shares_at_the_fermi_level_percent": {"Rh 4d": 75, "La 5d": 11, "La 4f": 2, "Au 5d": 1, "the rest": 11}, "states_at_the_fermi_level_per_eV_per_atom_of_its_element": {"La 5d": 0.3, "La 4f": 0.049, "Rh 4d": 0.78, "Au 5d": 0.12}}, "structure": {"cell": {"a": 5.364, "c": 26.661}, "sites": [["La", "3a", 0, 0, 0], ["La", "6c", 0, 0, 0.1349], ["Rh", "6c", 0, 0, 0.3324], ["Rh", "18h", 0.1659, 0.8341, 0.2535], ["Au", "3b", 0, 0, 0.5]], "relaxed_in": "r²SCAN", "starting_structure": "a guess, made by putting other elements into another crystal's structure, and relaxing or resizing it with learned potentials"}, "ground_state": {"method": "r²SCAN", "program": "our DFT code", "energy_above_hull_meV_per_atom": 0, "magnetic_order": "none"}, "notes_on_the_results": {"notes": ["Within 1.5 eV of the Fermi level the density of states, per eV and atom and averaged over about 0.1 eV, is highest (1.95) at −1.10 eV. Within 1.5 eV of the Fermi level it is lowest (0.43) at +0.45 eV."]}, "run_times": {"this_property": ["Our DFT code, r²SCAN single point with density of states (12 atoms, 8×8×8 k-mesh, 14×14×14 k-mesh for the density of states): 46 s on 16 vCPUs (AMD EPYC)."]}}